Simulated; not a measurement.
{"title": "Zn (adatom) + Ga (top layer) → Zn (top layer) + Ga (adatom), on GaN(10-10)", "sort": "incorporation of an adatom", "process": "epitaxy on GaN from the vapour, or its doping, pretreatment or contamination", "equation": "Zn (adatom) + Ga (top layer) → Zn (top layer) + Ga (adatom)", "surface": "GaN(10-10): the unreconstructed m-plane. It is clean.", "series": [{"series": "incorporation of an adatom, as the dopant changes (its sublattice: cation sites; crystal: GaN; face: (10-10); cover: none)", "what_changes": "the dopant", "here": "Zn"}, {"series": "incorporation of an adatom, as the crystal changes (dopant: Zn; its sublattice: cation sites; face: (10-10); cover: none)", "what_changes": "the crystal", "here": "GaN"}, {"series": "incorporation of an adatom, as the face changes (dopant: Zn; its sublattice: cation sites; crystal: GaN; cover: none)", "what_changes": "the face", "here": "(10-10)"}], "method": {"slab": "The slab has 6 atomic layers, and was built at the bulk's r²SCAN+rVV10 lattice constants. Its lowest two layers are held, as is the underside's ending of H. The top's reconstruction and cover were chosen, and weren't tested against others. For this record DFT relaxed all but the 48 held atoms of the slab's 113 (Ga₄₈ZnN₄₈H₁₆), in a periodic cell of 12.71 by 10.35 Å at 90° (1.32 nm²) that is 22.5 Å high.", "dft": "Plane-wave PAW DFT in our DFT code, with a cutoff of 510 eV (around which the plane waves fade out), a 2×2 mesh of k-points shifted from Γ by 0.5 and 0.5 of a step, Gaussian smearing of 0.02 eV and a dipole correction. Structures were converged on r²SCAN+rVV10's own forces, to 0.03 eV/Å unless a doubt says otherwise, by our optimiser, in which a learned potential only chooses the next point. Each energy is then a single point with a search for lower electronic states, magnetic ones included. The values in HSE06-D3(BJ), rev-vdW-DF2, RPBE and ωB97M-V are such single points on r²SCAN+rVV10's structures, and not those methods' own minima or saddles. RPBE has no dispersion term, so can put a state that dispersion binds, as it does a large adsorbed molecule, far too high.", "search": "Where a state's sites or forms were searched, that was done with the potential PET-MAD (PET-MAD-S 1.6, learned from r²SCAN without spin), with D3(BJ) added. DFT relaxed the lowest few, and its lowest is given, passing over any that were seen to have split or swapped atoms. A lower form may exist."}, "known_errors": ["This sort of energy hasn't been checked against measurements.", "On our structures, mostly of non-metals, VASP's single points repeated 133 of r²SCAN+rVV10's barriers to 0.008 eV on average (1% of their mean size), and 159 reaction energies to 0.012 eV (1%). A finer k-mesh moved such values by under 0.01 eV on average (under 1%), and by 0.17 eV at most.", "Energies are electronic ones, extrapolated to no smearing, with no zero-point, thermal or entropy terms and no spin–orbit coupling. They hold for this slab and coverage, and the slab's size wasn't varied for this case."], "values": [{"quantity": "incorporation energy", "definition": "The change in energy as an adatom of Zn and one Ga atom of the top layer swap roles, which is negative where that is favoured. Each adatom is in the lowest place that was found near the site, other than those in which it enters the lattice, which can be lower. No path between the two was calculated.", "eV": {"r²SCAN+rVV10": -0.11, "HSE06-D3(BJ)": -0.21, "rev-vdW-DF2": -0.17, "RPBE": -0.15, "ωB97M-V": -0.31}, "agreement": "The slab's 4 methods with dispersion agree on the sign, and span 0.20 eV, or 182% of r²SCAN+rVV10's value. RPBE, without dispersion, has the same sign as r²SCAN+rVV10."}], "states": {"about": "All of these are r²SCAN+rVV10's, unless a key names another method. An atom's number is its place in the cell, and a bonded neighbour is any atom within about 1.3 times the sum of the covalent radii, which at a saddle can be a mere contact. A slab's gap and edges are those of the whole thin slab at its k-points, surface states and underside included, so they aren't the material's own. Those points omit Γ, so they can overstate even the slab's gap, and serve only to compare states. The dipole is the whole cell's, and is positive where its positive end is on top.", "each": [{"state": "Zn as an adatom", "formula": "Ga₄₈ZnN₄₈H₁₆", "forms_relaxed_by_dft": 2, "bonded_neighbours_Å": {"Zn113": "N15 2.01, Ga3 2.43, Ga20 2.97, Ga19 2.97", "Ga2": "N6 1.81, N23 1.89, N22 1.90"}, "bader_charges_e": {"Zn113": 0.34, "Ga2": 1.54}, "gap_eV": {"r²SCAN+rVV10": 2.14, "HSE06-D3(BJ)": 2.81}, "band_edges_from_the_vacuum_eV": {"r²SCAN+rVV10": {"highest_filled": -5.21, "lowest_empty": -3.07}, "HSE06-D3(BJ)": {"highest_filled": -5.42, "lowest_empty": -2.62}}, "dipole_e_Å": 0.27, "positions_Å": "Ga2 4.78 2.72 13.63; Ga3 7.94 2.67 14.00; N6 4.77 4.51 13.88; N15 7.94 -0.68 13.93; Ga19 6.32 -0.02 13.03; Ga20 9.56 -0.02 13.03; N22 3.17 1.90 13.00; N23 6.37 1.92 12.99; Zn113 7.94 0.69 15.41"}, {"state": "Zn in the top layer, and the Ga atom that it displaced as an adatom nearby", "formula": "Ga₄₈ZnN₄₈H₁₆", "forms_relaxed_by_dft": 4, "bonded_neighbours_Å": {"Ga113": "N6 1.90", "Zn2": "N22 1.93, N23 1.93, N6 1.96"}, "bader_charges_e": {"Ga113": 0.6, "Zn2": 1.08}, "gap_eV": {"r²SCAN+rVV10": 2.56, "HSE06-D3(BJ)": 3.32}, "band_edges_from_the_vacuum_eV": {"r²SCAN+rVV10": {"highest_filled": -5.77, "lowest_empty": -3.21}, "HSE06-D3(BJ)": {"highest_filled": -6.15, "lowest_empty": -2.83}}, "dipole_e_Å": 0.24, "positions_Å": "Zn2 4.77 2.67 13.65; N6 4.77 4.60 13.99; N22 3.13 1.90 12.97; N23 6.40 1.90 12.97; Ga113 4.79 5.04 15.84"}]}, "run_times": ["relaxations with the learned potential PET-MAD and D3(BJ), 2 runs (113 atoms): 117 to 193 s each on 8 vCPUs (AMD EPYC).", "r²SCAN+rVV10 relaxation in our DFT code, with the learned potential PET-MAD choosing the steps, 6 runs (113 atoms): 79 to 129 s each on 16 vCPUs (AMD EPYC, Intel Xeon).", "r²SCAN+rVV10 single point in our DFT code, with a search for lower electronic states, 6 runs (113 atoms): 140 to 224 s each on 16 vCPUs (AMD EPYC).", "rev-vdW-DF2 single point in our DFT code, with a search for lower electronic states, 2 runs (113 atoms): 70 to 132 s each on 16 vCPUs (AMD EPYC, Intel Xeon).", "RPBE single point in our DFT code, with a search for lower electronic states, 2 runs (113 atoms): 97 to 112 s each on 16 vCPUs (AMD EPYC).", "HSE06-D3(BJ) single point in our DFT code, with a search for lower electronic states, 2 runs (113 atoms): 27 to 30 s each on one H200.", "ωB97M-V single point in our DFT code, with a search for lower electronic states, 2 runs (113 atoms): 58 to 59 s each on one H200."]}